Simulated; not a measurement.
{"formula": "Y2PtSn2", "space_group": "C2/m", "property": "orbital make-up of the electronic states", "method": {"name": "r²SCAN, with Löwdin's projections of the states", "program": "our DFT code", "known_error": "In our tests on 61 crystals, our DFT code and VASP agreed within 0.05 eV on a centre and 1 point on a share nine times in ten, but another choice of orbitals often changes a share by 10 to 60% of itself, and typically moves a centre by 0.1 eV, or by 0.3 for an early metal's d and 0.7 for a metal's p."}, "notes": ["Our DFT code projects the states on free atoms' orbitals, made orthogonal by Löwdin's method, and our own script averages over energy, so counts and shares are approximate.", "A shell's centre is the mean energy of the middle 80% of its filled states, over all its element's atoms, and its marks are the means around their 10% and 90% points. Its count includes its share of the bonds, so a formally empty shell has one too.", "Energies are from the Fermi level, and states are counted down to −12 eV, or −17 for Y 4d, Sn 5s and Sn 5p. A shell may have gaps between its marks, so its centre is a mean and needn't be a level. Weight in a distant band can pull a mark far out, and the centre too.", "Densities of states are of both spins, and are converged to about 5%, except beside narrow peaks and in dips. Those at the Fermi level are averaged over about 0.1 eV, so beside a steep edge they take in its tail.", "The rest of the states lies in shells that aren't named, such as most elements' outer s, or in no orbital, as between the atoms. Most metals' empty p shells aren't projected on, so their neighbours' counts and shares take in part of that weight.", "The d shell of Y is wide enough to take in part of the neighbours' states, so its weight in the filled states and at the Fermi level can be too high.", "These states are calculated without spin–orbit coupling, which would split Pt 5d and Sn 5p."], "caution": "The crystal's structure or ground state is in some doubt; see the notes after the results.", "values": {"filled_shells": {"Y 4d": {"electrons_per_atom": 2.1, "centre_eV": -2.37, "lower_mark_eV": -6.7, "upper_mark_eV": -0.3}, "Pt 5d": {"electrons_per_atom": 9.0, "centre_eV": -3.78, "lower_mark_eV": -4.9, "upper_mark_eV": -2.3}, "Sn 5s": {"electrons_per_atom": 1.3, "centre_eV": -8.0, "lower_mark_eV": -9.6, "upper_mark_eV": -3.5}, "Sn 5p": {"electrons_per_atom": 3.0, "centre_eV": -2.97, "lower_mark_eV": -5.9, "upper_mark_eV": -1.0}}, "states_at_the_fermi_level_per_eV_per_atom": 0.55, "mean_states_per_eV_per_atom_in_ranges_from_the_fermi_level": {"−1.5 to 0 eV": 0.48, "−0.3 to 0 eV": 0.43, "0 to 0.3 eV": 0.67, "0 to 1.5 eV": 0.53}, "shares_at_the_fermi_level_percent": {"Y 4d": 62, "Sn 5p": 21, "Pt 5d": 7, "Sn 5s": 2, "the rest": 8}, "states_at_the_fermi_level_per_eV_per_atom_of_its_element": {"Y 4d": 0.85, "Pt 5d": 0.2, "Sn 5s": 0.025, "Sn 5p": 0.29}}, "structure": {"cell": {"a": 10.93, "b": 4.51, "c": 11.018, "beta": 116.62}, "sites": [["Y", "4i", 0.0003, 0, 0.3278], ["Y", "4i", 0.1843, 0, 0.1222], ["Pt", "4i", 0.2789, 0, 0.6736], ["Sn", "4i", 0.3474, 0, 0.4505], ["Sn", "4i", 0.4661, 0, 0.115]], "relaxed_in": "r²SCAN", "starting_structure": "a guess, made by putting other elements into a known structure and scaling its cell"}, "ground_state": {"method": "r²SCAN", "program": "our DFT code", "energy_above_hull_meV_per_atom": 33, "magnetic_order": "ferromagnetic", "kind_of_order_is_decided_in_this_method": false}, "notes_on_the_results": {"notes": ["Within 1.5 eV of the Fermi level the density of states, per eV and atom and averaged over about 0.1 eV, is highest (0.70) at −1.30 eV. Within 1.5 eV of the Fermi level it is lowest (0.32) at +0.70 eV.", "The remaining notes are on the crystal's structure and ground state.", "The magnetic order is undecided, since the lowest states are too close to rank with confidence. DFT often gives a metal weak moments that the real one lacks, so this one's may not be real."]}, "run_times": {"this_property": ["Our DFT code, r²SCAN single point with density of states (10 atoms, 9×9×9 k-mesh, 16×16×16 k-mesh for the density of states, spin-polarised): 4.8 min on 16 vCPUs (AMD EPYC)."]}}